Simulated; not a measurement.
{"material": "P4₂/mnm GeO₂(100) on P-3m1 SbTe(0001)", "family": "junctions of semiconductors and insulators", "design": {"substrate": "SbTe", "film": "GeO2", "fit": 1}, "method": "Our DFT code. r²SCAN+rVV10 with PAW at 480 eV and a dipole correction, on two stoichiometric slabs that meet at one interface, in vacuum. A metal's slab is about 12 Å thick, and another's about 18 to 22 Å, or less in the densest crystals. The learned potential PET-MAD, with D3, thins the strained film, relaxes each slab's far face, and searches the placings of a few stored endings. It moves a magnetic metal, and some other magnets, only as a whole, and those thin as a usual metal does. For up to three pairs of endings, DFT then relaxes up to 6 Å on each side of the interface, with the rest of the film rigid, and the same atoms of each slab alone. The values are those of the pair with the highest work of separation less the cost of its two cuts, which is the potential's less what the bare slabs gain in DFT. Band edges are the unstrained bulk crystals' in HSE06, plus spin–orbit shifts from r²SCAN in VASP where an element is as heavy as Cu (in a magnet, only with Se, Br, Te or I). They are lined up by the atoms' potentials in each slab's middle, and followed to the interface along any field there. Where a metal's carriers enter r²SCAN's own bands, they are read just behind the relaxed atoms. The crystals were relaxed once beforehand in VASP's r²SCAN+rVV10, and PET-MAD ranked their faces.", "check_against_measurements": {"summary": "The valence offsets were compared with published measurements on 103 pairs, whatever face was measured, and the conduction offsets on 40, many of them derived from measured gaps. They were 0.91 and 0.93 eV off (root mean square). Half of the valence offsets were within 0.38 eV, but 19 missed by over 1 eV, and the worst by 3.9 eV. Sorted afterwards, those with a face that is said to be made neutral by a partly filled plane, or with a warning of a field, did no better than predicting no change, and those with a gap of over 6 eV were about 1.2 eV off. The work and the dipole are unchecked. About a fifth of the library was added after this comparison: most of its magnets, ordered alloys and semimetals, every crystal of over 24 atoms, and those with Pr, Nd or a noble gas.", "properties": {"valence offset": {"bar": "missed, with a mean error in a change of 0.92 eV, against a bar of 0.35 and 1.76 for predicting no change", "least_change_taken_as_resolved": "0.95 eV"}, "conduction offset": {"bar": "missed, with a mean error in a change of 0.70 eV, against a bar of 0.35 and 1.42 for predicting no change", "least_change_taken_as_resolved": "0.95 eV"}}}, "no_result": "The band edges of bulk SbTe couldn't be calculated, so no DFT was run on the interface. The electrons did not reach self-consistency.", "run_times": ["r²SCAN+rVV10 potentials and edges of a bulk crystal in our DFT code, 2 runs (6 to 12 atoms): 4 to 6 s each on 16 vCPUs (AMD EPYC).", "HSE06 band edges of a bulk crystal in our DFT code, 2 runs (6 to 12 atoms): 5 to 38 s each on 16 vCPUs (AMD EPYC).", "structure search with the learned potential PET-MAD and D3 (168 atoms): 688 s on 16 vCPUs (AMD EPYC)."]}